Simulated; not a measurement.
{"series": "Adsorption of CoCp2 on β-Si₃N₄(0001)", "what_changes": "how the surface is ended", "about": "These values are gathered from the members' own records, and the series may have further members that aren't given here. A pair of members is compared in the methods that have both. The methods disagree on it if two put it in opposite orders, each by more than any stated margin, and it's otherwise too close to tell if one is within that margin. Signs are counted likewise. A percentage is null where the mean size is within the margin. Agreement between methods doesn't show that they're right.", "quantities": [{"quantity": "adsorption energy, in eV", "methods_and_checks": ["Plane-wave PAW DFT, with one adsorbate in a periodic slab's cell. A learned potential proposed the poses, r²SCAN+rVV10 relaxed the best, and the other functionals took its lowest structure, which they relaxed again on metals and left as it was elsewhere, so another form may be lower in them. Each value is for the lowest structure found in which the adsorbate stays whole, counted from the clean slab and the free adsorbate, and is negative for binding. A member that reacted in every start, or in effect in its lowest structure, is missing. Reactions weren't searched for and no barrier was calculated, so a member with no remark on a lower product may be only metastable too. Members can also differ in their cell, as each one's coverage shows, and unlike surfaces in their slab's thickness and in how fully they're ended."], "members": [{"member": "bare β-Si₃N₄(0001)", "note": "0.7 per nm²; Co bonded to the surface's N at 1.89 Å, with 3 Co–C bonds much stretched; counted from a metastable form of the clean slab; its class is unchecked against measurements; its own record has a doubt", "r²SCAN+rVV10": -4.04, "rev-vdW-DF2": -3.9, "RPBE-D3": -3.64, "HSE06-D3": -4.19, "ωB97M-V": -3.79}, {"member": "β-Si₃N₄(0001) with 6.0 F and 6.0 NH per nm²", "note": "0.7 per nm²; no bond to the surface; its class is unchecked against measurements", "r²SCAN+rVV10": -0.53, "rev-vdW-DF2": -0.41, "RPBE-D3": -0.45, "HSE06-D3": -0.55, "ωB97M-V": -0.59}, {"member": "β-Si₃N₄(0001) with 6.0 NH₂ and 6.0 NH per nm²", "note": "0.7 per nm²; no bond to the surface; its class is unchecked against measurements", "r²SCAN+rVV10": -0.53, "rev-vdW-DF2": -0.44, "RPBE-D3": -0.52, "HSE06-D3": -0.56, "ωB97M-V": -0.58}, {"member": "β-Si₃N₄(0001) with 6.0 OH and 6.0 NH per nm²", "note": "0.7 per nm²; no bond to the surface; counted from a metastable form of the clean slab; its class is unchecked against measurements", "r²SCAN+rVV10": -0.59, "rev-vdW-DF2": -0.5, "RPBE-D3": -0.49, "HSE06-D3": -0.59, "ωB97M-V": -0.61}], "agreement": {"margin": 0.05, "all methods": {"on_each_member's_sign": {"agree": 4, "disagree": 0}, "on_each_pair's_order": {"agree": 3, "disagree": 0, "too_close_to_tell": 3}}, "rev-vdW-DF2 against r²SCAN+rVV10": {"on_each_member's_sign": {"agree": 4, "disagree": 0}, "on_each_pair's_order": {"agree": 5, "disagree": 0, "too_close_to_tell": 1}, "mean_difference": 0.11, "mean_absolute_difference_as_percent_of_the_mean_size": 7.7, "mean_absolute_difference_in_changes_between_members_as_percent_of_their_mean_size": 1.7}, "RPBE-D3 against r²SCAN+rVV10": {"on_each_member's_sign": {"agree": 4, "disagree": 0}, "on_each_pair's_order": {"agree": 3, "disagree": 0, "too_close_to_tell": 3}, "mean_difference": 0.147, "mean_absolute_difference_as_percent_of_the_mean_size": 10.4, "mean_absolute_difference_in_changes_between_members_as_percent_of_their_mean_size": 11.2}, "HSE06-D3 against r²SCAN+rVV10": {"on_each_member's_sign": {"agree": 4, "disagree": 0}, "on_each_pair's_order": {"agree": 3, "disagree": 0, "too_close_to_tell": 3}, "mean_difference": -0.05, "mean_absolute_difference_as_percent_of_the_mean_size": 3.5, "mean_absolute_difference_in_changes_between_members_as_percent_of_their_mean_size": 4.3}, "ωB97M-V against r²SCAN+rVV10": {"on_each_member's_sign": {"agree": 4, "disagree": 0}, "on_each_pair's_order": {"agree": 3, "disagree": 0, "too_close_to_tell": 3}, "mean_difference": 0.03, "mean_absolute_difference_as_percent_of_the_mean_size": 6.7, "mean_absolute_difference_in_changes_between_members_as_percent_of_their_mean_size": 9.1}}}]}